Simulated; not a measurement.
{"series": "Wet etching by HO₂⁻, as an oxidant, with 3 further water molecules: Ge(GeH₃)–GeH₃, with H or F on the centre", "what_changes": "the number of F groups on the centre", "about": "These values are gathered from the members' own records, and the series may have further members that aren't given here. A pair of members is compared in the methods that have both. The methods disagree on it if two put it in opposite orders, each by more than any stated margin, and it's otherwise too close to tell if one is within that margin. Signs are counted likewise. A percentage is null where the mean size is within the margin. Agreement between methods doesn't show that they're right.", "quantities": [{"quantity": "the free-energy barrier at 25 °C, in kJ/mol, as the largest rise from the separate reactants, their complex or an intermediate", "methods_and_checks": ["Each cluster is a free molecule, whose name gives the bond that breaks after a dash, or as atoms 1 and 2 of its SMILES, and one step's rate isn't a film's etch rate. The functionals' values are def2-TZVPD single points by PySCF 2.15.1, in SMD water unless another continuum is named, on B3LYP-D4's structures, which a learned potential proposed, and with B3LYP-D4's vibrations. Any CCSD(T) is Psi4 1.11's DLPNO, with MP2's correction to the basis limit and ωB97M-V's solvation. The separate reactants are the cluster alone, and the etchant with its waters, each at 1 mol/L but for water, which is pure. Every method's barrier is along the path whose top is the lowest found by ωB97M-V, though it may start from a minimum beside that path, and every method's highest free energy is on that same path, which needn't be the lowest by the other methods. These calculations missed their check against measurements. ωB97M-V's barriers are 13 kJ/mol (17%) off on average for molecules in water, and order 49 of 53 clearly different pairs rightly, but its differences are about as far off as the measured ones are large. Against films' etch rates it's 27 kJ/mol (30%) off for Si, Ge and their compounds, and 44 (54%) too low for metals' oxides. It orders only 24 of 35 clear pairs of films rightly, and wrongly makes nitride faster than silica in dilute HF, and Ge slower than Si in H₂O₂.", "In our oxidations by peroxides, ωB97M-V is on average 14 kJ/mol (about 12% of the barrier) above CCSD(T) at 100 highest saddles whose O–O is over 1.7 Å, by up to 49, but on average level with it at 292 shorter ones. So a barrier with a long O–O is probably too high, and its choice between two mechanisms with unlike O–O lengths is unreliable.", "The products' complex is the lowest oxidised form that was found, which may lie further steps beyond the last saddle."], "members": [{"member": "GeH₂(GeH₃)–GeH₃", "note": "Oxidation in one step.", "ωB97M-V": 134.1, "PBE0-D3(BJ)": 122.6, "r²SCAN-D4": 92.2, "LC-ωPBE-D3(BJ)": 164.1, "CCSD(T)": 128.3, "ωB97M-V in C-PCM": 126.3}, {"member": "GeH(GeH₃)F–GeH₃", "note": "Oxidation in several steps.", "ωB97M-V": 89.4, "PBE0-D3(BJ)": 76.3, "r²SCAN-D4": 38.9, "LC-ωPBE-D3(BJ)": 118.7, "ωB97M-V in C-PCM": 88.6}, {"member": "Ge(GeH₃)F₂–GeH₃", "note": "Oxidation in several steps.", "ωB97M-V": 87.3, "PBE0-D3(BJ)": 66.3, "r²SCAN-D4": 49.0, "LC-ωPBE-D3(BJ)": 109.9, "ωB97M-V in C-PCM": 97.2}], "agreement": {"margin": 4.0, "all methods": {"on_each_member's_sign": {"agree": 3, "disagree": 0}, "on_each_pair's_order": {"agree": 2, "disagree": 1}}, "PBE0-D3(BJ) against ωB97M-V": {"on_each_member's_sign": {"agree": 3, "disagree": 0}, "on_each_pair's_order": {"agree": 2, "disagree": 0, "too_close_to_tell": 1}, "mean_difference": -15.2, "mean_absolute_difference_as_percent_of_the_mean_size": 14.7, "mean_absolute_difference_in_changes_between_members_as_percent_of_their_mean_size": 20.3}, "r²SCAN-D4 against ωB97M-V": {"on_each_member's_sign": {"agree": 3, "disagree": 0}, "on_each_pair's_order": {"agree": 2, "disagree": 0, "too_close_to_tell": 1}, "mean_difference": -43.6, "mean_absolute_difference_as_percent_of_the_mean_size": 42.1, "mean_absolute_difference_in_changes_between_members_as_percent_of_their_mean_size": 26.1}, "LC-ωPBE-D3(BJ) against ωB97M-V": {"on_each_member's_sign": {"agree": 3, "disagree": 0}, "on_each_pair's_order": {"agree": 2, "disagree": 0, "too_close_to_tell": 1}, "mean_difference": 27.3, "mean_absolute_difference_as_percent_of_the_mean_size": 26.4, "mean_absolute_difference_in_changes_between_members_as_percent_of_their_mean_size": 15.8}, "ωB97M-V in C-PCM against ωB97M-V": {"on_each_member's_sign": {"agree": 3, "disagree": 0}, "on_each_pair's_order": {"agree": 2, "disagree": 0, "too_close_to_tell": 1}, "mean_difference": 0.433, "mean_absolute_difference_as_percent_of_the_mean_size": 6.0, "mean_absolute_difference_in_changes_between_members_as_percent_of_their_mean_size": 37.8}}}, {"quantity": "the path's highest free energy above the separate reactants at 25 °C, in kJ/mol", "methods_and_checks": ["Each cluster is a free molecule, whose name gives the bond that breaks after a dash, or as atoms 1 and 2 of its SMILES, and one step's rate isn't a film's etch rate. The functionals' values are def2-TZVPD single points by PySCF 2.15.1, in SMD water unless another continuum is named, on B3LYP-D4's structures, which a learned potential proposed, and with B3LYP-D4's vibrations. Any CCSD(T) is Psi4 1.11's DLPNO, with MP2's correction to the basis limit and ωB97M-V's solvation. The separate reactants are the cluster alone, and the etchant with its waters, each at 1 mol/L but for water, which is pure. Every method's barrier is along the path whose top is the lowest found by ωB97M-V, though it may start from a minimum beside that path, and every method's highest free energy is on that same path, which needn't be the lowest by the other methods. These calculations missed their check against measurements. ωB97M-V's barriers are 13 kJ/mol (17%) off on average for molecules in water, and order 49 of 53 clearly different pairs rightly, but its differences are about as far off as the measured ones are large. Against films' etch rates it's 27 kJ/mol (30%) off for Si, Ge and their compounds, and 44 (54%) too low for metals' oxides. It orders only 24 of 35 clear pairs of films rightly, and wrongly makes nitride faster than silica in dilute HF, and Ge slower than Si in H₂O₂.", "In our oxidations by peroxides, ωB97M-V is on average 14 kJ/mol (about 12% of the barrier) above CCSD(T) at 100 highest saddles whose O–O is over 1.7 Å, by up to 49, but on average level with it at 292 shorter ones. So a barrier with a long O–O is probably too high, and its choice between two mechanisms with unlike O–O lengths is unreliable.", "The products' complex is the lowest oxidised form that was found, which may lie further steps beyond the last saddle."], "members": [{"member": "GeH₂(GeH₃)–GeH₃", "ωB97M-V": 134.1, "PBE0-D3(BJ)": 122.6, "r²SCAN-D4": 92.2, "LC-ωPBE-D3(BJ)": 164.1, "CCSD(T)": 128.3, "ωB97M-V in C-PCM": 126.3}, {"member": "GeH(GeH₃)F–GeH₃", "ωB97M-V": 89.4, "PBE0-D3(BJ)": 76.3, "r²SCAN-D4": 38.6, "LC-ωPBE-D3(BJ)": 118.7, "ωB97M-V in C-PCM": 78.9}, {"member": "Ge(GeH₃)F₂–GeH₃", "ωB97M-V": 70.2, "PBE0-D3(BJ)": 53.0, "r²SCAN-D4": 28.5, "LC-ωPBE-D3(BJ)": 96.6, "ωB97M-V in C-PCM": 58.1}], "agreement": {"margin": 4.0, "all methods": {"on_each_member's_sign": {"agree": 3, "disagree": 0}, "on_each_pair's_order": {"agree": 3, "disagree": 0}}, "PBE0-D3(BJ) against ωB97M-V": {"on_each_member's_sign": {"agree": 3, "disagree": 0}, "on_each_pair's_order": {"agree": 3, "disagree": 0}, "mean_difference": -13.9, "mean_absolute_difference_as_percent_of_the_mean_size": 14.2, "mean_absolute_difference_in_changes_between_members_as_percent_of_their_mean_size": 8.9}, "r²SCAN-D4 against ωB97M-V": {"on_each_member's_sign": {"agree": 3, "disagree": 0}, "on_each_pair's_order": {"agree": 3, "disagree": 0}, "mean_difference": -44.8, "mean_absolute_difference_as_percent_of_the_mean_size": 45.8, "mean_absolute_difference_in_changes_between_members_as_percent_of_their_mean_size": 14.2}, "LC-ωPBE-D3(BJ) against ωB97M-V": {"on_each_member's_sign": {"agree": 3, "disagree": 0}, "on_each_pair's_order": {"agree": 3, "disagree": 0}, "mean_difference": 28.6, "mean_absolute_difference_as_percent_of_the_mean_size": 29.2, "mean_absolute_difference_in_changes_between_members_as_percent_of_their_mean_size": 5.6}, "ωB97M-V in C-PCM against ωB97M-V": {"on_each_member's_sign": {"agree": 3, "disagree": 0}, "on_each_pair's_order": {"agree": 3, "disagree": 0}, "mean_difference": -10.1, "mean_absolute_difference_as_percent_of_the_mean_size": 10.4, "mean_absolute_difference_in_changes_between_members_as_percent_of_their_mean_size": 6.7}}}]}